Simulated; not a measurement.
{"material": "I-42m V₃S(110) on R-3m CuInO₂(01-12)", "family": "metals on semiconductors and insulators", "design": {"substrate": "CuInO2", "film": "V3S", "fit": 1}, "method": "One abrupt interface between two stoichiometric slabs in vacuum, at 0 K, with the film strained to the substrate. Indices are on the axes of each space group's standard setting. Each crystal was relaxed beforehand in r²SCAN+rVV10 in VASP. The learned potential PET-MAD ranked its faces and endings, and with D3 chose the arrangement, and but for magnetic metals and some other magnets set the film's thinning and inner displacements and each slab's far face, which DFT holds as they are. r²SCAN+rVV10 in our DFT code (PAW, 480 eV, dipole correction) relaxed up to 6 Å on each side of the interface, and the same atoms of each slab alone, for up to three pairs of endings. The values are those of the pair with the highest work of separation less the cost of its two cuts, which is the potential's less what the bare slabs gain in DFT. Band edges are those of the unstrained bulk crystals in HSE06, plus any spin–orbit shift from r²SCAN in VASP, lined up by the atoms' potentials in each slab's middle, and followed to the interface along any field there.", "check_against_measurements": {"summary": "The barriers were compared with published measurements on 249 pairs, whatever face was measured and with a pair's two barriers related by its measured gap, and were 0.45 eV off for electrons and 0.53 for holes (root mean square), with the largest misses on wide gaps. Their differences between two substrates under one metal beat predicting none, though for electrons only narrowly without the gaps of over 5 eV, but those between two metals on one substrate didn't: they were 0.44 eV off against 0.38, though 70% of those measured at 0.2 eV or more had the right sign. The works were compared with those of 62 pairs, mostly from liquid drops on ceramics or glass and then raised by 28% (the median by which the solid metals' calculated surface energies exceed their liquids' measured surface tensions), and were 0.76 J/m² too high on average, most of all on nitrides, SiC and diamond, and their differences were worse than predicting none (1.04 against 0.54 J/m²). The dipole is unchecked. Where two metals' barriers were calculated to differ by 0.65 eV or more, the measured difference was typically a third of that, so a ranking of metals is the calculation's, and may not hold in real contacts. The 25 electron barriers that were calculated at 0.6 eV or less, with 1.5 eV or more for holes, were 0.5 eV too low on average. About a fifth of the library was added after this comparison: most of its magnets, ordered alloys and semimetals, every crystal of over 24 atoms, and those with Pr, Nd or a noble gas. Eleven electron barriers with those metals, seven of them Cr's, were then 0.77 eV off, or 0.43 without Cr on BN, which was 2.2 eV too low. Three more were stopped unfinished.", "properties": {"electron barrier": {"bar": "missed, with an error in a change of substrate of 0.63 eV, against a bar of 0.40 and 1.31 for predicting no change", "least_change_taken_as_resolved": "0.65 eV"}, "hole barrier": {"bar": "missed, with an error in a change of substrate of 0.80 eV, against a bar of 0.40 and 1.71 for predicting no change", "least_change_taken_as_resolved": "0.8 eV"}}, "failed": {"a barrier's change between two metals on one substrate": "an error of 0.44 eV, against a bar of 0.40 and 0.38 for predicting no change", "work of separation": "an error in a change of 1.04 J/m², against a bar of 0.45 and 0.54 for predicting no change"}}, "known_limit": "Against measurements of liquid metals on crystals with a gap, this method's works of separation did worse than predicting no change. They are those of ideal, clean faces, and can be many times the measured ones, above all on diamond, SiC and nitrides. Our DFT code often warns that a k-mesh, which is shifted off Γ, lacks the crystal's symmetry. For 107 bulk crystals with that warning, the HSE06 gaps were within 0.1 eV of VASP's. Its effect on the slabs is untested.", "warnings": ["Nothing tests how far the two crystals would react in time, or whether this interface could be grown. Other faces, endings or oxygen contents can give very different values."], "caution": "Some of these results are doubtful; see the notes after them.", "substrate": {"formula": "CuInO2", "space_group": "R-3m", "lattice_lengths_A": [3.299, 3.299, 17.358], "face": "(01-12)", "cells_in_the_ending": 1, "outer_planes_before_relaxing": "O, CuIn at 0.6 Å, O at 1.1 Å, O at 2.7 Å", "on_the_relaxed_bare_face": "each element's outermost atom lies at a depth of 0.0 Å for O, 0.6 Å for Cu and 0.6 Å for In", "hse06_gap_eV": 1.69, "r2scan_rvv10_gap_without_spin_orbit_coupling_eV": 0.66, "spin_orbit_coupling_included": true, "bare_ionisation_energy_eV": 5.67, "bare_electron_affinity_eV": 3.98}, "film": {"formula": "V3S", "space_group": "I-42m", "lattice_lengths_A": [9.382, 9.382, 4.521], "face": "(110)", "cells_in_the_ending": 1, "outer_planes_before_relaxing": "V₃, S₂ at 0.7 Å, V at 1.4 Å, V₄ at 2.7 Å", "on_the_relaxed_bare_face": "each element's outermost atom lies at a depth of 0.0 Å for S and 0.7 Å for V", "note": "The lattice lengths are the unstrained crystal's, and the bare levels the strained film's.", "bare_work_function_eV": 4.16}, "fit": "2 cells of V₃S(110) on 3 of CuInO₂(01-12), with [1-11] along [20-2-1], in 60.3 Å² and 172 atoms; the film is strained by +4.5% and −3.8% in the plane and +0.1% along its normal", "values": {"electron_barrier_eV": 0.23, "hole_barrier_eV": 1.46, "work_of_separation_J_per_m2": 1.57, "shortest_distance_across_A": 1.79, "interface_dipole_eV": -0.05}, "standard_errors": {"electron_barrier_eV": 0.2, "hole_barrier_eV": 0.2, "interface_dipole_eV": 0.2}, "definitions": {"electron_barrier_eV": "The substrate's conduction edge less the Fermi level.", "hole_barrier_eV": "The Fermi level less the substrate's valence edge.", "work_of_separation_J_per_m2": "The energy to part the interface into two relaxed slabs, with the film still strained.", "shortest_distance_across_A": "The shortest distance between an atom of the substrate and one of the film.", "interface_dipole_eV": "How far joining raises the film's levels against the substrate's, from where a common vacuum level puts them.", "standard_errors": "Rough allowances for tied endings, a field in a slab, charge in r²SCAN's bands or a semimetal's gap on the k-mesh. They aren't statistical, and leave out the method's own error."}, "search": ["the learned potential PET-MAD, with D3's dispersion, relaxed 32 placings, and has a work of separation of 1.66 J/m² for this one", "CuInO₂ ends, before relaxing and in one cell of its face, in O, CuIn at 0.6 Å, O at 1.1 Å, O at 2.7 Å", "V₃S ends, before relaxing and in one cell of its face, in V₃, S₂ at 0.7 Å, V at 1.4 Å, V₄ at 2.7 Å"], "other_endings": [], "bonding": "shortest distance across 1.79 Å (V–O, the film's atom first); contacts within 1.17 times their covalent radii and 0.7 Å of both atoms' shortest: V–O 5.0 per nm² at 1.79–2.02 Å, V–Cu 6.6 per nm² at 2.65–2.78 Å, V–In 10.0 per nm² at 2.90–3.40 Å", "structure": {"cell_A": [[3.299, 6.091, 0.0], [-6.599, 6.091, 0.0], [0.0, 0.0, 50.4]], "symbols": "O Cu In O O Cu In O O Cu In O O Cu In O O Cu In O O Cu In O O Cu In O O Cu In O O Cu In O O Cu In O O Cu In O O Cu In O O Cu In O O Cu In O O Cu In O O Cu In O O Cu In O O Cu In O O Cu In O O Cu In O O Cu In O O Cu In O O Cu In O O Cu In O O Cu In O O Cu In O O Cu In O V V V S S V V V V V V S S V V V V V V S S V V V V V V S S V V V V V V S S V V V V V V S S V V V V V V S S V V V V V V S S V V V", "substrate_atoms": 108, "positions_from_the_learned_potential_A": [[-0.0, 6.73, 7.13], [-3.3, 5.0, 7.73], [-1.65, 7.86, 7.73], [-3.3, 3.21, 8.16], [-1.65, 7.69, 9.88], [-4.95, 5.95, 10.44], [-0.0, 9.02, 10.34], [-1.65, 10.3, 10.94], [-0.0, 8.56, 12.49], [-0.0, 6.82, 13.06], [-1.65, 9.87, 13.06], [-3.3, 5.08, 13.64], [-1.65, 9.46, 15.21], [-1.65, 7.72, 15.78], [-3.3, 4.67, 15.78], [-4.95, 5.98, 16.35], [-3.3, 4.26, 17.92], [-0.0, 8.61, 18.49], [-4.95, 5.56, 18.49], [-0.0, 6.87, 19.06], [-4.95, 5.15, 20.63], [-1.65, 9.5, 21.21], [-0.0, 6.46, 21.21], [-1.65, 7.76, 21.78], [-3.3, 6.04, 23.35], [-3.3, 4.3, 23.92], [-1.65, 7.35, 23.92], [-3.3, 8.66, 24.49], [-1.6, 6.94, 26.06], [-5.04, 5.18, 26.72], [0.02, 8.36, 26.6], [-1.69, 9.53, 27.31], [0.09, 7.82, 28.64], [-4.05, 6.35, 30.11], [-1.67, 8.87, 29.41], [-3.33, 10.37, 29.85], [-3.3, 6.73, 7.13], [-3.3, 11.1, 7.73], [-4.95, 7.86, 7.73], [-3.3, 9.3, 8.16], [-4.95, 7.69, 9.88], [1.65, 5.95, 10.44], [-3.3, 9.02, 10.34], [1.65, 4.2, 10.94], [-3.3, 8.56, 12.49], [-3.3, 6.82, 13.06], [1.65, 3.78, 13.06], [-3.3, 11.17, 13.64], [1.65, 3.36, 15.21], [-4.95, 7.72, 15.78], [-3.3, 10.76, 15.78], [1.65, 5.98, 16.35], [-3.3, 10.35, 17.92], [-3.3, 8.61, 18.49], [1.65, 5.56, 18.49], [-3.3, 6.87, 19.06], [1.65, 5.15, 20.63], [1.65, 3.41, 21.21], [-3.3, 6.46, 21.21], [-4.95, 7.76, 21.78], [-3.3, 12.14, 23.35], [-3.3, 10.4, 23.92], [-4.95, 7.35, 23.92], [0.0, 2.57, 24.49], [-4.98, 6.9, 26.07], [1.64, 5.21, 26.68], [-3.29, 8.18, 26.63], [1.66, 3.44, 27.2], [-3.36, 7.63, 28.68], [-3.24, 12.07, 29.17], [-4.93, 9.01, 29.3], [0.1, 4.41, 29.78], [-0.0, 0.64, 7.13], [0.0, 5.0, 7.73], [-1.65, 1.77, 7.73], [0.0, 3.21, 8.16], [-1.65, 1.6, 9.88], [-1.65, 5.95, 10.44], [-0.0, 2.92, 10.34], [-1.65, 4.2, 10.94], [-0.0, 2.47, 12.49], [-0.0, 0.73, 13.06], [-1.65, 3.78, 13.06], [-0.0, 5.08, 13.64], [-1.65, 3.36, 15.21], [-1.65, 1.62, 15.78], [-0.0, 4.67, 15.78], [-1.65, 5.98, 16.35], [-0.0, 4.26, 17.92], [-0.0, 2.52, 18.49], [-1.65, 5.56, 18.49], [-0.0, 0.78, 19.06], [-1.65, 5.15, 20.63], [-1.65, 3.41, 21.21], [-0.0, 0.37, 21.21], [-1.65, 1.67, 21.78], [-0.0, 6.04, 23.35], [-0.0, 4.3, 23.92], [1.65, 7.35, 23.92], [0.0, 8.66, 24.49], [1.63, 6.94, 26.06], [-1.53, 5.21, 26.67], [-0.01, 2.17, 26.61], [-1.6, 3.49, 27.28], [-0.03, 1.67, 28.75], [0.09, 6.05, 29.04], [-1.61, 2.97, 29.47], [-3.26, 4.56, 29.64], [-1.74, 3.41, 42.22], [0.9, 4.36, 42.67], [0.56, 7.04, 42.66], [-1.17, 5.47, 43.27], [2.62, 5.93, 43.25], [-0.1, 1.9, 42.26], [0.03, 3.59, 40.37], [1.36, 7.87, 40.38], [-4.05, 8.91, 40.91], [2.19, 5.53, 40.89], [0.63, 1.28, 39.61], [-3.38, 11.44, 38.67], [-0.54, 4.94, 38.67], [1.3, 6.5, 38.3], [1.48, 3.72, 38.29], [-1.15, 2.81, 38.01], [0.5, 1.29, 36.68], [-0.16, 5.22, 36.37], [-3.64, 11.08, 36.38], [1.16, 3.38, 35.96], [1.62, 6.83, 35.93], [-1.08, 2.88, 35.24], [-5.08, 8.21, 34.08], [-0.28, 0.41, 34.04], [0.93, 4.68, 34.02], [0.35, 7.1, 34.01], [-1.11, 2.85, 32.69], [1.61, 6.69, 32.07], [1.19, 3.34, 32.16], [-3.54, 10.99, 31.69], [-0.22, 5.11, 31.6], [0.57, 1.18, 31.61], [-5.04, 6.45, 42.22], [-2.4, 7.41, 42.67], [-2.74, 10.09, 42.66], [-4.47, 8.51, 43.27], [-0.68, 8.98, 43.25], [-3.4, 4.94, 42.26], [-3.27, 6.64, 40.37], [-1.94, 10.91, 40.38], [-0.75, 5.87, 40.91], [-1.11, 8.58, 40.89], [-2.67, 4.33, 39.61], [-0.08, 8.39, 38.67], [-3.84, 7.99, 38.67], [-2.0, 9.54, 38.3], [-1.82, 6.76, 38.29], [-4.45, 5.85, 38.01], [-2.8, 4.34, 36.68], [-3.45, 8.26, 36.38], [-0.34, 8.01, 36.37], [-2.13, 6.41, 35.95], [-1.67, 9.88, 35.97], [-4.38, 5.94, 35.27], [-1.77, 5.13, 34.03], [-3.54, 3.42, 34.09], [-2.35, 7.71, 34.02], [-2.98, 10.17, 34.11], [-4.4, 5.89, 32.78], [-1.69, 9.75, 32.3], [-2.1, 6.36, 32.07], [-0.38, 7.93, 31.79], [-3.41, 8.25, 31.87], [-2.95, 4.32, 31.39]], "relaxed_positions_A": [[-0.0, 6.73, 7.13], [-3.3, 5.0, 7.73], [-1.65, 7.86, 7.73], [-3.3, 3.21, 8.16], [-1.65, 7.69, 9.88], [-4.95, 5.95, 10.44], [-0.0, 9.02, 10.34], [-1.65, 10.3, 10.94], [0.0, 8.56, 12.49], [0.0, 6.82, 13.06], [-1.65, 9.87, 13.06], [-3.3, 5.08, 13.64], [-1.65, 9.46, 15.21], [-1.65, 7.72, 15.78], [-3.3, 4.67, 15.78], [-4.95, 5.98, 16.35], [-3.3, 4.26, 17.92], [0.0, 8.61, 18.49], [-4.95, 5.56, 18.49], [0.0, 6.87, 19.06], [-4.95, 5.15, 20.63], [-1.65, 9.5, 21.21], [0.0, 6.46, 21.21], [-1.65, 7.76, 21.78], [-3.3, 6.04, 23.35], [-3.3, 4.3, 23.92], [-1.65, 7.35, 23.92], [-3.3, 8.66, 24.49], [-1.59, 6.94, 26.04], [-5.05, 5.16, 26.68], [0.02, 8.34, 26.6], [-1.7, 9.51, 27.28], [0.13, 7.82, 28.67], [-4.05, 6.36, 30.12], [-1.67, 8.84, 29.39], [-3.32, 10.39, 29.88], [-3.3, 6.73, 7.13], [-3.3, 11.1, 7.73], [-4.95, 7.86, 7.73], [-3.3, 9.3, 8.16], [-4.95, 7.69, 9.88], [1.65, 5.95, 10.44], [-3.3, 9.02, 10.34], [1.65, 4.2, 10.94], [-3.3, 8.56, 12.49], [-3.3, 6.82, 13.06], [1.65, 3.78, 13.06], [-3.3, 11.17, 13.64], [1.65, 3.36, 15.21], [-4.95, 7.72, 15.78], [-3.3, 10.76, 15.78], [1.65, 5.98, 16.35], [-3.3, 10.35, 17.92], [-3.3, 8.61, 18.49], [1.65, 5.56, 18.49], [-3.3, 6.87, 19.06], [1.65, 5.15, 20.63], [1.65, 3.41, 21.21], [-3.3, 6.46, 21.21], [-4.95, 7.76, 21.78], [-3.3, 12.14, 23.35], [-3.3, 10.4, 23.92], [-4.95, 7.35, 23.92], [0.0, 2.57, 24.49], [-4.99, 6.89, 26.05], [1.65, 5.2, 26.67], [-3.3, 8.16, 26.62], [1.66, 3.44, 27.2], [-3.34, 7.61, 28.67], [-3.27, 12.11, 29.24], [-4.91, 8.99, 29.3], [0.14, 4.41, 29.77], [-0.0, 0.64, 7.13], [0.0, 5.0, 7.73], [-1.65, 1.77, 7.73], [0.0, 3.21, 8.16], [-1.65, 1.6, 9.88], [-1.65, 5.95, 10.44], [-0.0, 2.92, 10.34], [-1.65, 4.2, 10.94], [0.0, 2.47, 12.49], [0.0, 0.73, 13.06], [-1.65, 3.78, 13.06], [0.0, 5.08, 13.64], [-1.65, 3.36, 15.21], [-1.65, 1.62, 15.78], [0.0, 4.67, 15.78], [-1.65, 5.98, 16.35], [0.0, 4.26, 17.92], [0.0, 2.52, 18.49], [-1.65, 5.56, 18.49], [0.0, 0.78, 19.06], [-1.65, 5.15, 20.63], [-1.65, 3.41, 21.21], [0.0, 0.37, 21.21], [-1.65, 1.67, 21.78], [0.0, 6.04, 23.35], [0.0, 4.3, 23.92], [1.65, 7.35, 23.92], [0.0, 8.66, 24.49], [1.65, 6.94, 26.06], [-1.53, 5.21, 26.62], [-0.01, 2.16, 26.61], [-1.59, 3.5, 27.25], [-0.05, 1.69, 28.75], [0.18, 6.07, 29.07], [-1.59, 3.05, 29.43], [-3.32, 4.54, 29.66], [-1.76, 3.42, 42.3], [0.88, 4.38, 42.76], [0.54, 7.06, 42.75], [-1.19, 5.48, 43.35], [2.6, 5.95, 43.34], [-0.11, 1.91, 42.34], [0.01, 3.6, 40.46], [1.34, 7.88, 40.46], [-4.07, 8.93, 40.99], [2.17, 5.55, 40.97], [0.61, 1.3, 39.69], [-3.4, 11.45, 38.76], [-0.56, 4.95, 38.75], [1.28, 6.51, 38.38], [1.46, 3.73, 38.37], [-1.17, 2.82, 38.1], [0.48, 1.3, 36.76], [-0.17, 5.25, 36.45], [-3.67, 11.09, 36.47], [1.11, 3.39, 36.02], [1.59, 6.84, 35.99], [-1.12, 2.89, 35.26], [-5.1, 8.21, 34.13], [-0.29, 0.44, 34.09], [0.91, 4.71, 34.09], [0.3, 7.13, 34.06], [-1.12, 2.85, 32.7], [1.61, 6.72, 32.11], [1.19, 3.37, 32.21], [-3.53, 11.07, 31.7], [-0.19, 5.15, 31.62], [0.6, 1.2, 31.65], [-5.06, 6.47, 42.3], [-2.42, 7.42, 42.76], [-2.76, 10.1, 42.75], [-4.49, 8.53, 43.35], [-0.7, 8.99, 43.34], [-3.41, 4.95, 42.34], [-3.29, 6.65, 40.46], [-1.96, 10.93, 40.46], [-0.77, 5.88, 40.99], [-1.13, 8.59, 40.97], [-2.69, 4.34, 39.69], [-0.1, 8.41, 38.76], [-3.86, 8.0, 38.75], [-2.02, 9.55, 38.38], [-1.84, 6.78, 38.37], [-4.47, 5.87, 38.1], [-2.82, 4.35, 36.76], [-3.47, 8.28, 36.46], [-0.37, 8.03, 36.46], [-2.18, 6.43, 36.0], [-1.7, 9.9, 36.03], [-4.42, 5.95, 35.32], [-1.79, 5.16, 34.09], [-3.56, 3.45, 34.15], [-2.4, 7.71, 34.04], [-3.04, 10.16, 34.15], [-4.41, 5.92, 32.81], [-1.69, 9.78, 32.35], [-2.09, 6.36, 32.09], [-0.39, 7.95, 31.83], [-3.41, 8.26, 31.86], [-2.95, 4.36, 31.4]], "largest_force_eV_per_A": 0.063}, "notes_on_the_results": {"warnings": ["The Fermi level has reached r²SCAN's own conduction band, whose carriers hold it back, so the barriers are less sure. The edges are read just behind the relaxed atoms.", "Alone, the slab of V₃S has rearranged, moving an atom of V by 1.4 Å. Its bare levels are that slab's, and the work is measured against it."]}, "run_times": ["structure search with the learned potential PET-MAD and D3 (172 atoms): 283 s on 16 vCPUs (AMD EPYC).", "r²SCAN+rVV10 potentials and edges of a bulk crystal in our DFT code (4 atoms): 5 s on 16 vCPUs (AMD EPYC).", "HSE06 band edges of a bulk crystal in our DFT code (4 atoms): 9 s on 16 vCPUs (AMD EPYC).", "r²SCAN+rVV10 relaxation of a slab in our DFT code, 3 runs (64 to 172 atoms): 216 to 834 s each on 16 vCPUs (Intel Xeon).", "r²SCAN+rVV10 single point of a slab in our DFT code (172 atoms): 539 s on 60 vCPUs (Intel Xeon).", "r²SCAN+rVV10 single point of a slab in our DFT code, 2 runs (64 to 108 atoms): 82 to 241 s each on 16 vCPUs (Intel Xeon)."]}